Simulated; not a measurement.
{"formula": "Y4Cu6MnS10", "space_group": "P-1", "property": "Bader charges", "method": {"name": "r²SCAN, with Bader's analysis of the density", "program": "our DFT code", "known_error": "In our tests on over 100 crystals, our DFT code's and VASP's mean charges of an element differed by 0.01 e in the median, and by about 0.3 e at most, in perchlorates, where our DFT code's match a calculation with all the electrons."}, "notes": ["Sites are numbered by element in the order of the structure's list, and are given only where an element's atoms differ by 0.05 e or more.", "A Bader charge is not an oxidation state: in a salt it's usually smaller, and in an alloy it also counts how the atoms share the space.", "Our own script averages the atoms' charges, and gives any maximum of the density on a bond between two like atoms of a non-metal or metalloid to those atoms.", "The remaining notes are on the crystal's structure and ground state.", "r²SCAN can choose the wrong magnetic order, or give one to a crystal that really has none."], "caution": "The crystal's structure or ground state is in some doubt; see the notes after the results.", "structure": {"cell": {"a": 6.428, "b": 7.026, "c": 8.669, "alpha": 83.98, "beta": 74.39, "gamma": 89.97}, "sites": [["Y", "2i", 0.2252, 0.4301, 0.6668], ["Y", "2i", 0.4293, 0.0866, 0.257], ["Cu", "2i", 0.0687, 0.842, 0.5497], ["Cu", "2i", 0.1494, 0.3949, 0.0727], ["Cu", "2i", 0.2785, 0.6939, 0.1546], ["Mn", "1a", 0, 0, 0], ["S", "2i", 0.0293, 0.9075, 0.283], ["S", "2i", 0.1773, 0.4055, 0.3344], ["S", "2i", 0.2093, 0.6879, 0.9035], ["S", "2i", 0.3676, 0.198, 0.9174], ["S", "2i", 0.4276, 0.7711, 0.5006]], "relaxed_in": "r²SCAN", "starting_structure": "a guess, made by putting other elements into another crystal's structure, and relaxing or resizing it with learned potentials"}, "values": {"mean_charges_e": {"Y": 2.02, "Cu": 0.46, "Mn": 1.27, "S": -1.21}, "charges_of_unlike_sites_e": {"S1": -1.18, "S2": -1.18, "S3": -1.16, "S4": -1.24, "S5": -1.28}, "mean_basin_volumes_Å3": {"Y": 14.5, "Cu": 12.3, "Mn": 11.3, "S": 23.2}}, "ground_state": {"method": "r²SCAN", "program": "our DFT code", "energy_above_hull_meV_per_atom": 24, "magnetic_order": "antiferromagnetic"}, "notes_on_the_results": {"notes": ["The remaining notes are on the crystal's structure and ground state.", "Without a U, the gap in r²SCAN of a compound with moments on an open d shell can be several times too narrow."]}, "run_times": {"this_property": ["Our DFT code, r²SCAN single point with Bader charges (42 atoms, 60 k-points, spin-polarised): 3.9 min on 16 vCPUs (AMD EPYC)."]}}